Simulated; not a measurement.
{"reaction": "Si(OCH3)3(CH2CH2CH3) + SiH(OSiH3)3 → SiH(OCH3)2(CH2CH2CH3) + Si(OCH3)(OSiH3)3", "site": "SiH(OSiH3)3 stands for a hydride. The surface is silica.", "what": "Exchange. It breaks Si–O and Si–H, and makes Si–H and Si–O.", "about": "In area-selective deposition, unwanted growth often starts at a few sites or flaws of the surface that should stay bare. This is one first reaction at such a site, of a precursor, a fragment of one, an inhibitor, a co-reactant or a by-product. The second reactant is a small molecule that stands for one site of a surface, and its other groups only cap the bonds that would go on into the solid. It's free in the gas, so it lacks the solid's stiffness, crowding and neighbouring sites, and a cap that bends round and binds can set a value or a trend. Each molecule is taken as a monomer, though some dimerise, as many of Al's do. The entropies and rates are those of two free molecules, so they don't give a chance of sticking to a surface. The reaction was listed by rule, so the same pair may react faster in another way, and its molecules may never have been made. A complex may be held by a cap, and needn't be the lowest. Formulas show which atoms were joined at the start, and no multiple bonds.", "method": {"program": "PySCF 2.15.1, in Gaussian basis sets with density fitting. Elements beyond Kr have scalar-relativistic core potentials, and lighter ones no relativity.", "search": "The learned potential OrbMol-v2 searched each molecule's shapes, conformers and spins. It sought the path from random guesses with the bonds half made, and by drawing the free molecules together, and followed each saddle down on both sides. Isomers of one complex are taken to interconvert freely.", "structures": "The lowest few forms of each molecule and the lowest path's saddles were relaxed in ωB97X-D3(BJ), in def2-TZVP with def2-SVP on C and H. So were that path's intermediates, and the reactants' complex and the deepest one where the potential binds them by over 34 kJ/mol, in one whole spin. That functional also gave the harmonic vibrations (by finite differences), the dipoles, the Mayer bond orders and the Hirshfeld charges, whose free atoms are spherical, spin-restricted Hartree–Fock ones.", "energies": "Single points on those structures in def2-TZVPD, with no counterpoise correction. ωB97M-V is the main method, and each molecule has the spin that is lowest in it. Open shells are unrestricted, and so is a singlet saddle, pair's complex or molecule with a partly filled d shell, where ωB97X-D3(BJ) finds that lower. Those states were tested for stability only in that functional, from which the others start. The d⁰ molecules of Cr, Ru and Os were tested too, unless a doubt says otherwise, but are taken as open shells only where all four functionals prefer that by 8 kJ/mol or more, since exact exchange favours it. Other singlet molecules are restricted and untested. r²SCAN has no exact exchange, and usually puts barriers too low. Spin–orbit coupling is left out, but for the levels of free O, OH and halogen atoms, which are from separate first-order PBE0 runs in our DFT code.", "thermal_terms": "Ideal gases at 1 bar, of rigid rotors with unscaled harmonic vibrations, each in one conformer. The entropy of modes under about 100 cm⁻¹ is damped by Grimme's formula. All the methods share these terms.", "rates": "Transition-state theory from the free reactants over each saddle, with Eckart's tunnelling. That is in series with their meeting, as hard spheres 5 Å across, and with the products' parting, by detailed balance with such a meeting (or for a single product, with its falling apart at kT/h). They're forward rates, in the limit of high pressure, with any complex in a steady state. An error of 10 kJ/mol changes one eightfold at 300 °C. The shared entropies' error can be tenfold too, and isn't in the spread."}, "known_errors": ["Against measurements on small molecules, ωB97M-V missed three of our five marks. Its reaction enthalpies are off by 7 kJ/mol on average (8%) in 27 cases with no transition metal, which passed, and by 20 (24%) in 14 with one, which missed. Its 16 rates of abstraction are off threefold on average, which passed. Its 12 other rates are off twentyfold, and their changes between like cases by 106%, which missed. The worst are its only two of transition metals: Ti(NMe2)4 with NH3 is ten million times too slow, for no known reason, and Fe(CO)4 with H2, which changes spin, 20,000 times too fast. Its 20 activation energies are off by 7 kJ/mol (42%), which missed. In that order CCSD(T), which lacks that Ti case, is off by 6%, 16%, elevenfold, eightfold and 21%. Four more cases have no calculated rate. Nearly all the rates are of silanes and germanes, and none is of Mo, W, Ru, Rh or Ir, nor of an exchange between centres, a silylation, an addition to an oxo or a transfer of O.", "In 47 random cases with a rate, most of them small, a separate search from other random starts gave one over ten times higher in 1 (2%), by 300,000 times, and over ten times lower in 2.", "DFT refines only the potential's lowest saddle for a stage, unless that fails. ", "No site's model was checked against a measurement on a surface. So a small difference between two sites may be chance."], "molecules": {"Si(OCH3)3(CH2CH2CH3)": {"spin": "singlet", "reacting_bonds": ["Si–O 1.64 Å, order 1.21"], "charges_e": ["Si +0.51"], "dipole_D": 1.36, "symmetry_number": 1}, "SiH(OSiH3)3": {"spin": "singlet", "reacting_bonds": ["Si–H 1.47 Å, order 0.97"], "charges_e": ["Si +0.56"], "dipole_D": 0.9, "symmetry_number": 3}, "SiH(OCH3)2(CH2CH2CH3)": {"spin": "singlet", "reacting_bonds": ["Si–H 1.49 Å, order 0.96"], "charges_e": ["Si +0.45"], "dipole_D": 0.96, "symmetry_number": 1}, "Si(OCH3)(OSiH3)3": {"spin": "singlet", "reacting_bonds": ["Si–O 1.62 Å, order 1.24"], "charges_e": ["Si +0.60"], "dipole_D": 1.13, "symmetry_number": 1}}, "reaction_enthalpy_at_298_K_kJ_mol": {"ωB97M-V": 1.8, "PW6B95-D3(BJ)": 4.5, "PBE0-D3(BJ)": 0.5, "r²SCAN-D4": -0.7, "range": "5.2 kJ/mol, of values near zero", "signs": "too near zero to tell"}, "of_which_zero_point_kJ_mol": -2.0, "reaction_entropy_at_298_K_J_mol_K": 22.3, "ωB97M-V_reaction_free_energy_at_1_bar_kJ_mol": {"100 °C": -6.2, "200 °C": -7.9, "300 °C": -9.5, "400 °C": -11.1}, "paths": [{"whole_spin": "singlet", "tries": 224, "path": "The lowest found. A lower one may exist.", "stages": [{"saddle_between": "the reactants' complex and the products' complex, by descents in DFT", "imaginary_mode_cm-1": "106i", "enthalpy_over_the_free_reactants_at_298_K_kJ_mol": {"ωB97M-V": 74.3, "PW6B95-D3(BJ)": 69.4, "PBE0-D3(BJ)": 68.3, "r²SCAN-D4": 69.6, "range": "6.0 kJ/mol, 9% of their mean size", "signs": "agree"}, "of_which_zero_point_kJ_mol": 7.6, "entropy_at_298_K_J_mol_K": -227.3, "parting": ["Si–O 1.97 Å, order 0.46", "Si–H 1.83 Å, order 0.29"], "forming": ["Si–H 1.60 Å, order 0.59", "Si–O 1.70 Å, order 0.89"], "charge_on_the_first_reactants_atoms_e": 0.08, "structure_Å": "C 0.00 0.00 0.00; H -0.23 0.28 1.04; H -0.15 0.90 -0.62; H 1.07 -0.27 -0.05; C -0.89 -1.15 -0.46; H -0.62 -1.44 -1.49; H -0.70 -2.04 0.16; C -2.39 -0.81 -0.42; H -2.66 -0.47 0.60; H -2.60 0.04 -1.09; Si -3.55 -2.18 -0.88; O -2.38 -3.72 -1.23; C -1.65 -4.08 -2.42; H -0.59 -4.20 -2.16; H -2.04 -5.02 -2.83; H -1.78 -3.26 -3.13; O -5.15 -1.93 -0.48; C -5.65 -2.07 0.83; H -6.73 -1.85 0.81; H -5.51 -3.10 1.21; H -5.17 -1.37 1.53; O -3.73 -2.05 -2.53; C -4.73 -2.74 -3.25; H -4.61 -3.83 -3.17; H -4.64 -2.46 -4.32; H -5.74 -2.47 -2.90; Si -0.58 -6.89 0.44; H 0.69 -6.13 0.59; H -0.34 -8.09 -0.39; H -1.06 -7.30 1.78; O -1.70 -5.97 -0.34; Si -2.57 -4.66 0.17; H -3.42 -3.07 0.45; O -1.77 -4.27 1.53; Si -2.12 -3.30 2.82; H -3.54 -3.48 3.22; H -1.23 -3.71 3.93; H -1.88 -1.88 2.49; O -4.07 -5.28 0.35; Si -4.62 -6.79 -0.03; H -3.87 -7.83 0.71; H -4.49 -7.03 -1.49; H -6.06 -6.84 0.35"}], "lowest_complexes_found": [{"what": "the reactants' complex", "enthalpy_over_the_free_reactants_at_298_K_kJ_mol": {"ωB97M-V": -36.6, "PW6B95-D3(BJ)": -37.4, "PBE0-D3(BJ)": -31.9, "r²SCAN-D4": -32.3, "range": "5.5 kJ/mol, 16% of their mean size", "signs": "agree"}, "entropy_at_298_K_J_mol_K": -204.8, "parting": ["Si–O 1.65 Å, order 1.09", "Si–H 1.47 Å, order 0.98"], "forming": ["Si–H 4.10 Å, order 0.00", "Si–O 3.03 Å, order 0.02"], "charge_on_the_first_reactants_atoms_e": 0.13}]}], "rates": {"°C": [100, 200, 300, 400], "log10_rate_constant_cm3_per_molecule_and_s": {"ωB97M-V": [-28.6, -26.2, -24.6, -23.4], "PW6B95-D3(BJ)": [-28.0, -25.7, -24.2, -23.1], "PBE0-D3(BJ)": [-27.8, -25.6, -24.1, -23.0], "r²SCAN-D4": [-28.0, -25.7, -24.2, -23.1], "range": [0.8, 0.6, 0.5, 0.4]}, "ωB97M-V_log10_chance_per_collision": [-19.0, -16.7, -15.1, -13.9], "ωB97M-V_limited_at_300_°C_by": "a saddle", "ωB97M-V_tunnelling_factor_at_the_highest_saddle": [1.0, 1.0, 1.0, 1.0]}, "run_times": ["search over shapes, conformers and spins, with the learned potential OrbMol-v2 (26 atoms): 118 s on 16 vCPUs (AMD EPYC).", "ωB97X-D3(BJ) relaxations and vibrations, and single points in four functionals, in PySCF, 3 runs (17 to 26 atoms): 877 to 1,726 s each on 8 vCPUs (AMD EPYC).", "search over shapes, conformers and spins, with the learned potential OrbMol-v2, 3 runs (17 to 22 atoms): 55 to 102 s each on 4 vCPUs (AMD EPYC).", "ωB97X-D3(BJ) relaxations and vibrations, and single points in four functionals, in PySCF (21 atoms): 1,387 s on 16 vCPUs (AMD EPYC).", "search for a reaction's path, with the learned potential OrbMol-v2 (43 atoms): 3,198 s on 16 vCPUs (AMD EPYC).", "ωB97X-D3(BJ) saddle search and vibrations, and single points in four functionals, in PySCF (43 atoms): 26,175 s on 32 vCPUs (AMD EPYC).", "ωB97X-D3(BJ) relaxation of a complex, its vibrations, and single points in four functionals, in PySCF (43 atoms): 12,611 s on 32 vCPUs (AMD EPYC).", "search for a reaction's path, with the learned potential OrbMol-v2 (43 atoms): 1,818 s on 32 vCPUs (AMD EPYC)."]}